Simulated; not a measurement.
{"material": "R-3m NaYS₂(10-14) on Fm-3m CaTe(100)", "family": "junctions of semiconductors and insulators", "design": {"substrate": "CaTe", "film": "NaYS2", "fit": 1}, "method": "One abrupt interface between two stoichiometric slabs in vacuum, at 0 K, with the film strained to the substrate. Indices are on the axes of each space group's standard setting. Each crystal was relaxed beforehand in r²SCAN+rVV10 in VASP. The learned potential PET-MAD ranked its faces and endings, and with D3 chose the arrangement, and but for magnetic metals and some other magnets set the film's thinning and inner displacements and each slab's far face, which DFT holds as they are. r²SCAN+rVV10 in our DFT code (PAW, 480 eV, dipole correction) relaxed up to 6 Å on each side of the interface, and the same atoms of each slab alone, for up to three pairs of endings. The values are those of the pair with the highest work of separation less the cost of its two cuts, which is the potential's less what the bare slabs gain in DFT. Band edges are those of the unstrained bulk crystals in HSE06, plus any spin–orbit shift from r²SCAN in VASP, lined up by the atoms' potentials in each slab's middle, and followed to the interface along any field there.", "check_against_measurements": {"summary": "The valence offsets were compared with published measurements on 103 pairs, whatever face was measured, and the conduction offsets on 40, many of them derived from measured gaps. They were 0.91 and 0.93 eV off (root mean square). Half of the valence offsets were within 0.38 eV, but 19 missed by over 1 eV, and the worst by 3.9 eV. Sorted afterwards, those with a face that is said to be made neutral by a partly filled plane, or with a warning of a field, did no better than predicting no change, and those with a gap of over 6 eV were about 1.2 eV off. The work and the dipole are unchecked. About a fifth of the library was added after this comparison: most of its magnets, ordered alloys and semimetals, every crystal of over 24 atoms, and those with Pr, Nd or a noble gas.", "properties": {"valence offset": {"bar": "missed, with a mean error in a change of 0.92 eV, against a bar of 0.35 and 1.76 for predicting no change", "least_change_taken_as_resolved": "0.95 eV"}, "conduction offset": {"bar": "missed, with a mean error in a change of 0.70 eV, against a bar of 0.35 and 1.42 for predicting no change", "least_change_taken_as_resolved": "0.95 eV"}}}, "known_limit": "Our DFT code often warns that a k-mesh, which is shifted off Γ, lacks the crystal's symmetry. For 107 bulk crystals with that warning, the HSE06 gaps were within 0.1 eV of VASP's. Its effect on the slabs is untested.", "warnings": ["Nothing tests how far the two crystals would react in time, or whether this interface could be grown. Other faces, endings or oxygen contents can give very different values."], "substrate": {"formula": "CaTe", "space_group": "Fm-3m", "lattice_lengths_A": [6.36, 6.36, 6.36], "face": "(100)", "cells_in_the_ending": 1, "outer_planes_before_relaxing": "CaTe, CaTe at 3.2 Å", "on_the_relaxed_bare_face": "each element's outermost atom lies at a depth of 0.0 Å for Te and 0.2 Å for Ca", "hse06_gap_eV": 2.02, "r2scan_rvv10_gap_without_spin_orbit_coupling_eV": 1.9, "spin_orbit_coupling_included": true, "bare_ionisation_energy_eV": 4.66, "bare_electron_affinity_eV": 2.64}, "film": {"formula": "NaYS2", "space_group": "R-3m", "lattice_lengths_A": [3.959, 3.959, 19.667], "face": "(10-14)", "cells_in_the_ending": 1, "outer_planes_before_relaxing": "NaYS₂, NaYS₂ at 2.9 Å", "on_the_relaxed_bare_face": "each element's outermost atom lies at a depth of 0.0 Å for S, 0.1 Å for Na and 0.3 Å for Y", "note": "The lattice lengths are the unstrained crystal's, and the bare levels the strained film's.", "hse06_gap_eV": 3.18, "r2scan_rvv10_gap_without_spin_orbit_coupling_eV": 2.63, "spin_orbit_coupling_included": true, "bare_ionisation_energy_eV": 5.79, "bare_electron_affinity_eV": 2.61}, "fit": "5 cells of NaYS₂(10-14) on 8 of CaTe(100), with [3-2-1-1] along [011], in 161.8 Å² and 236 atoms; the film is strained by +1.6% and +0.7% in the plane and −0.3% along its normal", "values": {"valence_offset_eV": -1.19, "conduction_offset_eV": -0.03, "work_of_separation_J_per_m2": 0.37, "shortest_distance_across_A": 2.89, "interface_dipole_eV": -0.06, "alignment": "between types I and II, as the two conduction edges are nearly level"}, "standard_errors": {}, "definitions": {"valence_offset_eV": "The film's valence edge less the substrate's.", "conduction_offset_eV": "The film's conduction edge less the substrate's.", "work_of_separation_J_per_m2": "The energy to part the interface into two relaxed slabs, with the film still strained.", "shortest_distance_across_A": "The shortest distance between an atom of the substrate and one of the film.", "interface_dipole_eV": "How far joining raises the film's levels against the substrate's, from where a common vacuum level puts them."}, "search": ["the learned potential PET-MAD, with D3's dispersion, relaxed 32 placings, and has a work of separation of 0.40 J/m² for this one", "CaTe ends, before relaxing and in one cell of its face, in CaTe, CaTe at 3.2 Å", "NaYS₂ ends, before relaxing and in one cell of its face, in NaYS₂, NaYS₂ at 2.9 Å"], "other_endings": [], "bonding": "shortest distance across 2.89 Å (S–Ca, the film's atom first); contacts within 1.17 times their covalent radii and 0.7 Å of both atoms' shortest: S–Ca 1.9 per nm² at 2.89–3.27 Å, Y–Te 2.5 per nm² at 3.36–3.58 Å, Na–Te 1.2 per nm² at 3.44–3.47 Å, Na–Ca 2.5 per nm² at 3.72–3.97 Å, Y–Ca 3.1 per nm² at 3.89–4.08 Å", "structure": {"cell_A": [[8.994, 0.0, 0.0], [0.0, 17.988, 0.0], [0.0, 0.0, 50.4]], "symbols": "Ca Te Ca Te Ca Te Ca Te Ca Te Ca Te Ca Te Ca Te Ca Te Ca Te Ca Te Ca Te Ca Te Ca Te Ca Te Ca Te Ca Te Ca Te Ca Te Ca Te Ca Te Ca Te Ca Te Ca Te Ca Te Ca Te Ca Te Ca Te Ca Te Ca Te Ca Te Ca Te Ca Te Ca Te Ca Te Ca Te Ca Te Ca Te Ca Te Ca Te Ca Te Ca Te Ca Te Ca Te Ca Te Ca Te Ca Te Ca Te S Na Y S S Na Y S S Na Y S S Na Y S S Na Y S S Na Y S S Na Y S S Na Y S S Na Y S S Na Y S S Na Y S S Na Y S S Na Y S S Na Y S S Na Y S S Na Y S S Na Y S S Na Y S S Na Y S S Na Y S S Na Y S S Na Y S S Na Y S S Na Y S S Na Y S S Na Y S S Na Y S S Na Y S S Na Y S S Na Y S S Na Y S S Na Y S S Na Y S S Na Y S S Na Y S", "substrate_atoms": 96, "positions_from_the_learned_potential_A": [[2.25, 2.25, 7.28], [0.0, 17.99, 7.12], [0.01, 0.0, 10.33], [2.25, 2.25, 10.38], [2.25, 2.25, 13.53], [0.0, 0.0, 13.53], [0.0, 0.0, 16.71], [2.25, 2.25, 16.71], [2.25, 2.23, 19.88], [8.99, 0.01, 19.91], [0.01, 0.02, 23.21], [2.35, 2.19, 23.0], [2.25, 6.74, 7.28], [0.0, 4.5, 7.12], [0.01, 4.5, 10.33], [2.25, 6.75, 10.38], [2.25, 6.75, 13.53], [0.0, 4.5, 13.53], [0.0, 4.5, 16.71], [2.25, 6.75, 16.71], [2.21, 6.76, 19.9], [0.0, 4.5, 19.88], [0.14, 4.43, 23.06], [2.17, 6.72, 23.07], [2.25, 11.24, 7.28], [0.0, 8.99, 7.12], [0.01, 9.0, 10.33], [2.25, 11.24, 10.38], [2.25, 11.24, 13.53], [0.0, 8.99, 13.53], [0.0, 8.99, 16.71], [2.25, 11.24, 16.71], [2.23, 11.21, 19.92], [8.99, 9.0, 19.9], [8.9, 9.01, 23.15], [2.25, 11.16, 23.15], [2.25, 15.74, 7.28], [0.0, 13.49, 7.12], [0.01, 13.49, 10.33], [2.25, 15.74, 10.38], [2.25, 15.74, 13.53], [0.0, 13.49, 13.53], [0.0, 13.49, 16.71], [2.25, 15.74, 16.71], [2.21, 15.76, 19.91], [8.99, 13.5, 19.89], [8.99, 13.5, 23.03], [2.21, 15.68, 23.07], [6.75, 2.25, 7.28], [4.5, 17.99, 7.12], [4.5, 0.0, 10.33], [6.75, 2.25, 10.38], [6.75, 2.25, 13.53], [4.5, 0.0, 13.53], [4.5, 0.0, 16.71], [6.75, 2.25, 16.71], [6.79, 2.26, 19.91], [4.51, 0.01, 19.85], [4.46, 17.99, 22.96], [6.81, 2.35, 23.13], [6.75, 6.74, 7.28], [4.5, 4.5, 7.12], [4.5, 4.5, 10.33], [6.75, 6.75, 10.38], [6.75, 6.75, 13.53], [4.5, 4.5, 13.53], [4.5, 4.5, 16.71], [6.75, 6.75, 16.71], [6.76, 6.77, 19.91], [4.5, 4.51, 19.83], [4.52, 4.53, 22.85], [6.71, 6.78, 23.07], [6.75, 11.24, 7.28], [4.5, 8.99, 7.12], [4.5, 9.0, 10.33], [6.75, 11.24, 10.38], [6.75, 11.24, 13.53], [4.5, 8.99, 13.53], [4.5, 8.99, 16.71], [6.75, 11.24, 16.71], [6.76, 11.23, 19.9], [4.48, 9.0, 19.89], [4.5, 8.98, 23.05], [6.77, 11.31, 23.04], [6.75, 15.74, 7.28], [4.5, 13.49, 7.12], [4.5, 13.49, 10.33], [6.75, 15.74, 10.38], [6.75, 15.74, 13.53], [4.5, 13.49, 13.53], [4.5, 13.49, 16.71], [6.75, 15.74, 16.71], [6.76, 15.78, 19.91], [4.48, 13.49, 19.82], [4.51, 13.48, 22.83], [6.68, 15.83, 23.11], [0.11, 17.93, 43.28], [8.1, 2.7, 43.17], [4.39, 4.56, 43.01], [5.2, 1.9, 43.1], [4.55, 4.47, 40.37], [8.92, 0.04, 40.39], [5.36, 1.82, 40.38], [7.93, 2.78, 40.29], [5.41, 1.79, 37.62], [4.4, 4.55, 37.56], [8.0, 2.75, 37.56], [8.79, 0.11, 37.49], [8.08, 2.71, 34.82], [5.27, 1.87, 34.75], [8.87, 0.07, 34.75], [4.26, 4.63, 34.69], [8.94, 0.02, 32.01], [7.93, 2.78, 31.95], [4.34, 4.58, 31.95], [5.12, 1.94, 31.89], [4.4, 4.53, 29.22], [8.84, 0.11, 29.11], [5.2, 1.87, 29.13], [7.78, 2.82, 29.03], [5.24, 1.69, 26.42], [2.42, 1.19, 26.27], [6.23, 17.01, 26.46], [8.69, 0.17, 26.05], [1.91, 3.54, 43.28], [0.91, 6.29, 43.17], [6.18, 8.15, 43.01], [7.0, 5.49, 43.1], [6.35, 8.07, 40.37], [1.73, 3.63, 40.39], [7.16, 5.41, 40.38], [0.74, 6.38, 40.29], [7.21, 5.39, 37.62], [6.2, 8.15, 37.56], [0.81, 6.35, 37.56], [1.59, 3.71, 37.49], [0.88, 6.3, 34.82], [7.07, 5.46, 34.75], [1.67, 3.66, 34.75], [6.06, 8.22, 34.69], [1.75, 3.62, 32.01], [0.74, 6.38, 31.95], [6.14, 8.18, 31.95], [6.92, 5.54, 31.89], [6.23, 8.13, 29.21], [1.57, 3.71, 29.09], [7.0, 5.48, 29.13], [0.6, 6.48, 29.03], [7.06, 5.41, 26.44], [4.15, 4.8, 26.54], [7.75, 2.78, 26.32], [1.25, 3.89, 26.02], [3.71, 7.14, 43.28], [2.7, 9.89, 43.17], [7.98, 11.75, 43.01], [8.8, 9.09, 43.1], [8.15, 11.67, 40.37], [3.53, 7.23, 40.39], [8.96, 9.01, 40.38], [2.54, 9.98, 40.29], [0.01, 8.99, 37.62], [8.0, 11.74, 37.56], [2.6, 9.94, 37.56], [3.39, 7.31, 37.49], [2.68, 9.9, 34.82], [8.87, 9.06, 34.75], [3.47, 7.26, 34.75], [7.86, 11.82, 34.69], [3.55, 7.22, 32.01], [2.54, 9.98, 31.95], [7.93, 11.77, 31.95], [8.72, 9.14, 31.89], [7.97, 11.72, 29.21], [3.4, 7.36, 29.15], [8.77, 9.11, 29.13], [2.33, 10.1, 29.07], [8.87, 9.07, 26.21], [6.06, 8.15, 26.37], [0.78, 6.48, 26.35], [3.28, 7.54, 26.36], [5.51, 10.74, 43.28], [4.5, 13.49, 43.17], [0.79, 15.35, 43.01], [1.61, 12.69, 43.1], [0.95, 15.26, 40.37], [5.33, 10.83, 40.39], [1.77, 12.61, 40.38], [4.34, 13.57, 40.29], [1.81, 12.58, 37.62], [0.8, 15.34, 37.56], [4.4, 13.54, 37.56], [5.19, 10.91, 37.49], [4.48, 13.5, 34.82], [1.67, 12.66, 34.75], [5.27, 10.86, 34.75], [0.66, 15.42, 34.69], [5.34, 10.82, 32.01], [4.34, 13.58, 31.95], [0.74, 15.37, 31.95], [1.53, 12.74, 31.89], [0.83, 15.39, 29.22], [5.16, 10.85, 29.15], [1.53, 12.73, 29.16], [4.16, 13.65, 29.25], [1.7, 12.78, 26.46], [7.71, 11.75, 26.35], [2.48, 10.13, 26.37], [4.98, 10.99, 26.28], [7.31, 14.34, 43.28], [6.3, 17.09, 43.17], [2.59, 0.96, 43.01], [3.41, 16.29, 43.1], [2.75, 0.87, 40.37], [7.12, 14.43, 40.39], [3.56, 16.21, 40.38], [6.13, 17.17, 40.29], [3.61, 16.18, 37.62], [2.6, 0.95, 37.56], [6.2, 17.14, 37.56], [6.99, 14.5, 37.49], [6.28, 17.1, 34.82], [3.47, 16.26, 34.75], [7.07, 14.46, 34.75], [2.46, 1.03, 34.69], [7.14, 14.41, 32.01], [6.13, 17.17, 31.95], [2.54, 0.98, 31.95], [3.33, 16.33, 31.89], [2.6, 0.96, 29.19], [7.03, 14.48, 29.21], [3.41, 16.33, 29.17], [6.04, 17.23, 29.13], [3.65, 16.21, 26.45], [0.81, 15.49, 26.36], [4.37, 13.57, 26.69], [6.9, 14.42, 26.45]], "relaxed_positions_A": [[2.25, 2.25, 7.28], [0.0, 17.99, 7.12], [0.01, 0.0, 10.33], [2.25, 2.25, 10.38], [2.25, 2.25, 13.53], [0.0, 0.0, 13.53], [0.0, 0.0, 16.71], [2.25, 2.25, 16.71], [2.24, 2.23, 19.86], [8.99, 0.01, 19.92], [0.01, 0.02, 23.21], [2.36, 2.19, 23.0], [2.25, 6.74, 7.28], [0.0, 4.5, 7.12], [0.01, 4.5, 10.33], [2.25, 6.75, 10.38], [2.25, 6.75, 13.53], [0.0, 4.5, 13.53], [0.0, 4.5, 16.71], [2.25, 6.75, 16.71], [2.21, 6.75, 19.88], [0.01, 4.49, 19.87], [0.14, 4.43, 23.03], [2.16, 6.73, 23.06], [2.25, 11.24, 7.28], [0.0, 8.99, 7.12], [0.01, 9.0, 10.33], [2.25, 11.24, 10.38], [2.25, 11.24, 13.53], [0.0, 8.99, 13.53], [0.0, 8.99, 16.71], [2.25, 11.24, 16.71], [2.23, 11.21, 19.9], [8.99, 9.0, 19.9], [8.91, 9.02, 23.15], [2.26, 11.16, 23.15], [2.25, 15.74, 7.28], [0.0, 13.49, 7.12], [0.01, 13.49, 10.33], [2.25, 15.74, 10.38], [2.25, 15.74, 13.53], [0.0, 13.49, 13.53], [0.0, 13.49, 16.71], [2.25, 15.74, 16.71], [2.22, 15.76, 19.89], [8.99, 13.49, 19.89], [8.99, 13.5, 23.02], [2.22, 15.68, 23.07], [6.75, 2.25, 7.28], [4.5, 17.99, 7.12], [4.5, 0.0, 10.33], [6.75, 2.25, 10.38], [6.75, 2.25, 13.53], [4.5, 0.0, 13.53], [4.5, 0.0, 16.71], [6.75, 2.25, 16.71], [6.78, 2.26, 19.89], [4.51, 0.01, 19.85], [4.46, 17.99, 22.94], [6.82, 2.35, 23.14], [6.75, 6.74, 7.28], [4.5, 4.5, 7.12], [4.5, 4.5, 10.33], [6.75, 6.75, 10.38], [6.75, 6.75, 13.53], [4.5, 4.5, 13.53], [4.5, 4.5, 16.71], [6.75, 6.75, 16.71], [6.76, 6.77, 19.9], [4.5, 4.5, 19.82], [4.51, 4.53, 22.84], [6.72, 6.77, 23.07], [6.75, 11.24, 7.28], [4.5, 8.99, 7.12], [4.5, 9.0, 10.33], [6.75, 11.24, 10.38], [6.75, 11.24, 13.53], [4.5, 8.99, 13.53], [4.5, 8.99, 16.71], [6.75, 11.24, 16.71], [6.76, 11.23, 19.88], [4.48, 8.99, 19.89], [4.5, 8.98, 23.03], [6.77, 11.31, 23.04], [6.75, 15.74, 7.28], [4.5, 13.49, 7.12], [4.5, 13.49, 10.33], [6.75, 15.74, 10.38], [6.75, 15.74, 13.53], [4.5, 13.49, 13.53], [4.5, 13.49, 16.71], [6.75, 15.74, 16.71], [6.76, 15.78, 19.89], [4.49, 13.49, 19.81], [4.51, 13.47, 22.81], [6.67, 15.83, 23.11], [0.12, 17.93, 43.3], [8.1, 2.69, 43.2], [4.39, 4.55, 43.03], [5.21, 1.89, 43.13], [4.55, 4.47, 40.4], [8.93, 0.03, 40.41], [5.37, 1.81, 40.4], [7.94, 2.78, 40.32], [5.41, 1.79, 37.65], [4.4, 4.54, 37.58], [8.0, 2.74, 37.58], [8.79, 0.11, 37.52], [8.08, 2.7, 34.84], [5.27, 1.86, 34.78], [8.87, 0.06, 34.78], [4.26, 4.62, 34.71], [8.95, 0.02, 32.04], [7.94, 2.78, 31.97], [4.34, 4.58, 31.97], [5.13, 1.94, 31.91], [4.4, 4.52, 29.25], [8.83, 0.11, 29.12], [5.2, 1.87, 29.15], [7.79, 2.82, 29.05], [5.24, 1.68, 26.45], [2.42, 1.17, 26.28], [6.23, 17.01, 26.47], [8.7, 0.17, 26.08], [1.91, 3.54, 43.3], [0.91, 6.29, 43.2], [6.19, 8.15, 43.03], [7.01, 5.49, 43.13], [6.35, 8.07, 40.4], [1.73, 3.63, 40.41], [7.17, 5.41, 40.4], [0.74, 6.37, 40.32], [7.21, 5.38, 37.65], [6.2, 8.14, 37.58], [0.81, 6.34, 37.58], [1.6, 3.71, 37.52], [0.88, 6.3, 34.84], [7.07, 5.46, 34.78], [1.67, 3.66, 34.78], [6.06, 8.22, 34.71], [1.75, 3.62, 32.04], [0.74, 6.38, 31.97], [6.14, 8.17, 31.97], [6.93, 5.54, 31.91], [6.22, 8.13, 29.24], [1.57, 3.7, 29.1], [7.01, 5.48, 29.14], [0.6, 6.48, 29.05], [7.06, 5.41, 26.46], [4.16, 4.78, 26.54], [7.76, 2.77, 26.33], [1.26, 3.88, 26.05], [3.71, 7.14, 43.3], [2.71, 9.89, 43.2], [7.99, 11.75, 43.03], [8.8, 9.09, 43.13], [8.15, 11.66, 40.4], [3.53, 7.23, 40.41], [8.96, 9.01, 40.4], [2.54, 9.97, 40.32], [0.02, 8.98, 37.65], [8.0, 11.74, 37.58], [2.61, 9.94, 37.58], [3.4, 7.3, 37.52], [2.68, 9.9, 34.84], [8.87, 9.06, 34.78], [3.47, 7.26, 34.78], [7.86, 11.82, 34.71], [3.55, 7.22, 32.04], [2.54, 9.97, 31.97], [7.94, 11.77, 31.97], [8.72, 9.14, 31.91], [7.97, 11.72, 29.24], [3.4, 7.36, 29.17], [8.78, 9.11, 29.14], [2.32, 10.1, 29.09], [8.87, 9.08, 26.23], [6.05, 8.15, 26.38], [0.78, 6.47, 26.36], [3.28, 7.53, 26.39], [5.51, 10.73, 43.3], [4.51, 13.49, 43.2], [0.79, 15.34, 43.03], [1.61, 12.68, 43.13], [0.96, 15.26, 40.4], [5.33, 10.82, 40.41], [1.77, 12.61, 40.4], [4.34, 13.57, 40.32], [1.82, 12.58, 37.65], [0.81, 15.34, 37.58], [4.41, 13.54, 37.58], [5.19, 10.9, 37.52], [4.48, 13.5, 34.84], [1.67, 12.66, 34.78], [5.27, 10.86, 34.78], [0.66, 15.42, 34.71], [5.35, 10.81, 32.04], [4.34, 13.57, 31.97], [0.74, 15.37, 31.97], [1.53, 12.73, 31.91], [0.83, 15.38, 29.25], [5.16, 10.84, 29.17], [1.53, 12.72, 29.17], [4.16, 13.64, 29.26], [1.69, 12.78, 26.48], [7.71, 11.75, 26.34], [2.48, 10.13, 26.38], [4.98, 10.98, 26.32], [7.31, 14.33, 43.3], [6.31, 17.08, 43.2], [2.59, 0.95, 43.03], [3.41, 16.28, 43.13], [2.76, 0.87, 40.4], [7.13, 14.42, 40.41], [3.57, 16.2, 40.4], [6.14, 17.17, 40.32], [3.62, 16.18, 37.65], [2.61, 0.95, 37.58], [6.21, 17.13, 37.58], [6.99, 14.5, 37.52], [6.28, 17.09, 34.84], [3.47, 16.25, 34.78], [7.07, 14.45, 34.78], [2.46, 1.02, 34.71], [7.15, 14.41, 32.04], [6.14, 17.17, 31.97], [2.54, 0.98, 31.97], [3.33, 16.33, 31.91], [2.6, 0.96, 29.22], [7.03, 14.48, 29.24], [3.41, 16.33, 29.18], [6.05, 17.23, 29.15], [3.64, 16.21, 26.48], [0.8, 15.49, 26.36], [4.36, 13.57, 26.69], [6.9, 14.42, 26.49]], "largest_force_eV_per_A": 0.057}, "run_times": ["structure search with the learned potential PET-MAD and D3 (236 atoms): 139 s on 16 vCPUs (AMD EPYC).", "r²SCAN+rVV10 potentials and edges of a bulk crystal in our DFT code, 2 runs (2 to 4 atoms): 4 to 6 s each on 16 vCPUs (AMD EPYC).", "HSE06 band edges of a bulk crystal in our DFT code, 2 runs (2 to 4 atoms): 4 to 6 s each on 16 vCPUs (AMD EPYC).", "r²SCAN+rVV10 relaxation of a slab in our DFT code, 3 runs (96 to 236 atoms): 129 to 1,123 s each on 16 vCPUs (Intel Xeon).", "r²SCAN+rVV10 single point of a slab in our DFT code (236 atoms): 372 s on 60 vCPUs (Intel Xeon).", "r²SCAN+rVV10 single point of a slab in our DFT code, 2 runs (96 to 140 atoms): 210 to 268 s each on 16 vCPUs (Intel Xeon)."]}